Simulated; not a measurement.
{"material": "amorphous Si₈₇Al₁₃ oxynitride with 19% N", "family": "silicate, aluminate and oxynitride glasses", "design": {"Al": 13, "Mg": 0, "Sr": 0, "La": 0, "Y": 0, "Sc": 0, "Ta": 0, "Ti": 0, "nitrogen": 19}, "nominal_atomic_percent": {"Si": 31.44, "Al": 4.7, "O": 51.73, "N": 12.13}, "method": "One small cell of this glass, which a learned potential quenched from the melt. r²SCAN in the DFT code relaxed the atoms without spin, in a cell whose volume the potential had set, and HSE06 was run on the result. A gap lies between a cell's highest filled and lowest empty levels at Γ, so tail and defect states count. The formation energy is from the elements' crystals and O₂ and N₂ molecules, with no correction. The quench is many orders of magnitude faster than any real melt's, and the glass has no hydrogen or pores, so a deposited film may be denser or lighter. This composition may crystallise, unmix or lose nitrogen when it is really melted.", "check_against_measurements": "None of these values has been checked against measurements.", "atoms_in_the_cell": {"Al": 4, "N": 10, "O": 43, "Si": 26}, "shows_crystalline_order": false, "formation_energy_ev_per_atom": -2.456, "r2scan_gap_ev": 3.705, "hse06_gap_ev": 4.669, "relaxation": {"converged": true, "steps": 8, "energy_change_ev": -0.164, "largest_force_left_ev_per_angstrom": 0.02}, "structure_from_the_learned_potential": {"cubic_cell_side_angstrom": 10.385, "positions_angstrom": {"Al": [[2.124, 7.321, 9.85], [7.179, 2.36, 2.016], [2.99, 5.301, 6.921], [1.84, 0.328, 1.796]], "N": [[3.812, 7.436, 3.038], [7.867, 5.143, 3.586], [8.937, 2.787, 2.398], [7.07, 10.114, 4.973], [3.486, 6.839, 5.856], [5.93, 8.653, 1.215], [2.917, 2.927, 3.818], [5.931, 2.997, 3.355], [9.191, 1.285, 4.655], [2.584, 6.617, 8.251]], "O": [[0.588, 2.674, 9.33], [1.837, 6.584, 1.25], [5.809, 7.781, 4.946], [8.154, 4.588, 9.304], [0.253, 3.633, 3.898], [1.135, 8.086, 6.285], [9.509, 8.946, 4.988], [2.094, 5.388, 3.429], [5.915, 3.052, 8.805], [3.234, 3.334, 9.456], [0.963, 1.183, 3.035], [5.143, 5.415, 4.222], [5.429, 10.032, 6.66], [7.528, 5.925, 6.843], [7.079, 1.978, 6.383], [6.903, 0.75, 1.488], [2.319, 1.366, 0.505], [8.293, 2.062, 9.477], [8.75, 3.803, 5.76], [6.759, 3.497, 0.801], [0.529, 9.699, 1.313], [3.376, 9.887, 2.133], [4.77, 1.366, 5.016], [3.811, 7.915, 0.25], [0.263, 5.516, 9.955], [9.966, 5.215, 7.518], [5.109, 9.66, 9.158], [7.339, 8.432, 7.14], [10.016, 5.41, 2.072], [4.075, 1.411, 7.909], [3.095, 9.275, 7.444], [1.623, 3.88, 1.044], [8.498, 9.136, 0.288], [10.099, 0.179, 9.248], [8.32, 9.476, 2.804], [9.604, 1.791, 7.267], [8.687, 7.02, 8.935], [4.183, 4.054, 7.165], [1.806, 4.466, 5.903], [1.045, 7.735, 3.646], [9.734, 6.342, 5.21], [6.055, 7.183, 9.037], [0.654, 8.204, 9.697]], "Si": [[10.132, 9.359, 10.352], [6.131, 0.909, 5.696], [4.365, 2.992, 8.339], [9.183, 4.364, 2.969], [1.87, 4.073, 4.358], [9.395, 5.556, 8.971], [4.499, 6.893, 4.55], [6.379, 4.591, 3.666], [8.62, 10.068, 4.278], [0.18, 7.746, 5.046], [2.574, 7.755, 6.983], [7.429, 9.625, 1.439], [6.463, 8.856, 5.89], [4.298, 10.221, 7.897], [4.274, 8.606, 1.851], [8.692, 2.214, 6.028], [9.756, 1.685, 8.875], [10.1, 2.05, 3.412], [4.43, 2.519, 3.96], [8.968, 5.337, 6.237], [7.244, 3.302, 9.688], [1.944, 2.764, 10.26], [0.824, 5.254, 1.035], [5.353, 8.293, 10.007], [7.362, 7.08, 8.024], [2.189, 6.883, 2.911]]}}, "structure_relaxed_by_dft": {"cubic_cell_side_angstrom": 10.385, "positions_angstrom": {"Al": [[2.091, 7.314, 9.829], [7.148, 2.334, 2.036], [2.997, 5.3, 6.92], [1.844, 0.347, 1.759]], "N": [[3.774, 7.458, 3.03], [7.85, 5.219, 3.499], [8.922, 2.789, 2.368], [7.114, 10.074, 4.975], [3.501, 6.841, 5.86], [5.94, 8.636, 1.226], [2.936, 2.966, 3.942], [5.94, 3.03, 3.39], [9.191, 1.279, 4.62], [2.61, 6.603, 8.252]], "O": [[0.577, 2.717, 9.306], [1.816, 6.614, 1.259], [5.789, 7.816, 4.87], [8.139, 4.667, 9.526], [0.231, 3.636, 3.905], [1.137, 8.062, 6.344], [9.517, 8.941, 5.055], [2.067, 5.375, 3.405], [5.947, 3.184, 8.747], [3.24, 3.335, 9.39], [0.97, 1.229, 2.981], [5.13, 5.435, 4.206], [5.441, 10.013, 6.621], [7.497, 5.83, 6.914], [7.07, 1.969, 6.328], [6.902, 0.705, 1.574], [2.302, 1.365, 0.441], [8.292, 2.123, 9.482], [8.721, 3.798, 5.711], [6.633, 3.409, 0.807], [0.546, 9.689, 1.314], [3.388, 9.904, 2.083], [4.789, 1.288, 4.934], [3.811, 7.932, 0.235], [0.311, 5.592, 9.954], [9.902, 5.073, 7.6], [5.172, 9.617, 9.139], [7.285, 8.345, 7.124], [10.025, 5.397, 2.05], [4.181, 1.403, 7.916], [3.126, 9.265, 7.477], [1.662, 3.886, 0.99], [8.508, 9.166, 0.291], [10.106, 0.236, 9.281], [8.395, 9.439, 2.809], [9.586, 1.813, 7.254], [8.708, 7.028, 8.887], [4.167, 4.012, 7.083], [1.756, 4.559, 5.905], [1.017, 7.707, 3.704], [9.704, 6.342, 5.332], [6.065, 7.128, 9.077], [0.673, 8.262, 9.637]], "Si": [[10.146, 9.389, 10.346], [6.147, 0.869, 5.647], [4.401, 3.011, 8.299], [9.151, 4.37, 2.933], [1.835, 4.097, 4.388], [9.385, 5.557, 9.037], [4.48, 6.905, 4.535], [6.378, 4.621, 3.658], [8.655, 10.045, 4.281], [0.174, 7.723, 5.113], [2.597, 7.752, 6.999], [7.457, 9.594, 1.471], [6.466, 8.829, 5.863], [4.344, 10.205, 7.895], [4.266, 8.607, 1.829], [8.686, 2.202, 5.996], [9.744, 1.726, 8.868], [10.097, 2.067, 3.376], [4.445, 2.566, 4.016], [8.953, 5.284, 6.309], [7.227, 3.332, 9.729], [1.952, 2.763, 10.201], [0.851, 5.249, 1.036], [5.369, 8.265, 10.016], [7.341, 7.02, 8.043], [2.159, 6.882, 2.925]]}}, "run_times": ["a learned potential's quench at 7 K/ps in LAMMPS, 4 melts to a run, 4 runs (399 to 401 atoms): 3,647 to 5,802 s each on 4 vCPUs (AMD EPYC, Intel Xeon).", "a learned potential's quench of 6 small cells in LAMMPS (80 atoms): 298 s on 4 vCPUs (AMD EPYC).", "r²SCAN relaxation, 6 runs (80 to 83 atoms): 13 to 71 s each on 16 vCPUs (AMD EPYC, Intel Xeon).", "r²SCAN single point, 6 runs (80 to 83 atoms): 10 to 18 s each on 16 vCPUs (AMD EPYC, Intel Xeon).", "HSE06 single point, 6 runs (80 to 83 atoms): 11 to 20 s each on 16 vCPUs (AMD EPYC)."]}